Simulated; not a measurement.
{"material": "Ibam SiS₂(010) on I4₁/a SrMoO₄(001)", "family": "junctions of semiconductors and insulators", "design": {"substrate": "SrMoO4", "film": "SiS2", "fit": 1}, "method": "One abrupt interface between two stoichiometric slabs in vacuum, at 0 K, with the film strained to the substrate. Indices are on the axes of each space group's standard setting. Each crystal was relaxed beforehand in r²SCAN+rVV10 in VASP. The learned potential PET-MAD ranked its faces and endings, and with D3 chose the arrangement, and but for magnetic metals and some other magnets set the film's thinning and inner displacements and each slab's far face, which DFT holds as they are. r²SCAN+rVV10 in our DFT code (PAW, 480 eV, dipole correction) relaxed up to 6 Å on each side of the interface, and the same atoms of each slab alone, for up to three pairs of endings. The values are those of the pair with the highest work of separation less the cost of its two cuts, which is the potential's less what the bare slabs gain in DFT. Band edges are those of the unstrained bulk crystals in HSE06, plus any spin–orbit shift from r²SCAN in VASP, lined up by the atoms' potentials in each slab's middle, and followed to the interface along any field there.", "check_against_measurements": {"summary": "The valence offsets were compared with published measurements on 103 pairs, whatever face was measured, and the conduction offsets on 40, many of them derived from measured gaps. They were 0.91 and 0.93 eV off (root mean square). Half of the valence offsets were within 0.38 eV, but 19 missed by over 1 eV, and the worst by 3.9 eV. Sorted afterwards, those with a face that is said to be made neutral by a partly filled plane, or with a warning of a field, did no better than predicting no change, and those with a gap of over 6 eV were about 1.2 eV off. The work and the dipole are unchecked. About a fifth of the library was added after this comparison: most of its magnets, ordered alloys and semimetals, every crystal of over 24 atoms, and those with Pr, Nd or a noble gas.", "properties": {"valence offset": {"bar": "missed, with a mean error in a change of 0.92 eV, against a bar of 0.35 and 1.76 for predicting no change", "least_change_taken_as_resolved": "0.95 eV"}, "conduction offset": {"bar": "missed, with a mean error in a change of 0.70 eV, against a bar of 0.35 and 1.42 for predicting no change", "least_change_taken_as_resolved": "0.95 eV"}}}, "known_limit": "Our DFT code often warns that a k-mesh, which is shifted off Γ, lacks the crystal's symmetry. For 107 bulk crystals with that warning, the HSE06 gaps were within 0.1 eV of VASP's. Its effect on the slabs is untested.", "warnings": ["Nothing tests how far the two crystals would react in time, or whether this interface could be grown. Other faces, endings or oxygen contents can give very different values."], "substrate": {"formula": "SrMoO4", "space_group": "I4_1/a", "lattice_lengths_A": [5.392, 5.392, 11.893], "face": "(001)", "cells_in_the_ending": 1, "outer_planes_before_relaxing": "O₂, SrMo at 1.0 Å, O₂ at 2.0 Å, O₂ at 3.0 Å", "on_the_relaxed_bare_face": "each element's outermost atom lies at a depth of 0.0 Å for O, 1.0 Å for Sr and 1.0 Å for Mo", "hse06_gap_eV": 5.18, "r2scan_rvv10_gap_without_spin_orbit_coupling_eV": 4.1, "spin_orbit_coupling_included": true, "bare_ionisation_energy_eV": 8.2, "bare_electron_affinity_eV": 3.02}, "film": {"formula": "SiS2", "space_group": "Ibam", "lattice_lengths_A": [5.58, 9.494, 5.525], "face": "(010)", "cells_in_the_ending": 1, "outer_planes_before_relaxing": "S₂, Si₂ at 1.1 Å, S₂ at 2.3 Å", "on_the_relaxed_bare_face": "each element's outermost atom lies at a depth of 0.0 Å for S and 1.2 Å for Si", "note": "The lattice lengths are the unstrained crystal's, and the bare levels the strained film's.", "hse06_gap_eV": 3.88, "r2scan_rvv10_gap_without_spin_orbit_coupling_eV": 3.13, "spin_orbit_coupling_included": false, "bare_ionisation_energy_eV": 6.85, "bare_electron_affinity_eV": 2.97}, "fit": "1 cell of SiS₂(010) on 1 of SrMoO₄(001), with [001] along [100], in 29.1 Å² and 66 atoms; the film is strained by −2.4% and −3.4% in the plane and +3.8% along its normal", "values": {"valence_offset_eV": 0.94, "conduction_offset_eV": -0.37, "work_of_separation_J_per_m2": 0.39, "shortest_distance_across_A": 3.1, "interface_dipole_eV": -0.42, "alignment": "straddling (type I), with the lower conduction edge in SiS₂ and the higher valence edge in SiS₂"}, "standard_errors": {}, "definitions": {"valence_offset_eV": "The film's valence edge less the substrate's.", "conduction_offset_eV": "The film's conduction edge less the substrate's.", "work_of_separation_J_per_m2": "The energy to part the interface into two relaxed slabs, with the film still strained.", "shortest_distance_across_A": "The shortest distance between an atom of the substrate and one of the film.", "interface_dipole_eV": "How far joining raises the film's levels against the substrate's, from where a common vacuum level puts them."}, "search": ["the learned potential PET-MAD, with D3's dispersion, relaxed 32 placings, and has a work of separation of 0.40 J/m² for this one", "SrMoO₄ ends, before relaxing and in one cell of its face, in O₂, SrMo at 1.0 Å, O₂ at 2.0 Å, O₂ at 3.0 Å", "SiS₂ ends, before relaxing and in one cell of its face, in S₂, Si₂ at 1.1 Å, S₂ at 2.3 Å"], "other_endings": [], "bonding": "shortest distance across 3.10 Å (S–O, the film's atom first); contacts within 1.17 times their covalent radii and 0.7 Å of both atoms' shortest: S–Sr 6.9 per nm² at 3.42 Å", "structure": {"cell_A": [[5.392, 0.0, 0.0], [0.0, 5.392, 0.0], [0.0, 0.0, 53.76]], "symbols": "O O Sr Mo O O O O Sr Mo O O O O Sr Mo O O O O Sr Mo O O O O Sr Mo O O O O Sr Mo O O O O Sr Mo O O S S Si Si S S S S Si Si S S S S Si Si S S S S Si Si S S", "substrate_atoms": 42, "positions_from_the_learned_potential_A": [[0.83, 4.21, 7.44], [4.55, 1.18, 7.44], [2.69, 2.7, 8.41], [5.39, 0.0, 8.43], [4.1, 4.54, 9.35], [1.29, 0.85, 9.35], [1.27, 3.49, 10.37], [4.12, 1.9, 10.37], [2.69, 0.0, 11.33], [5.39, 2.7, 11.33], [4.63, 3.95, 12.31], [0.76, 1.44, 12.31], [3.46, 1.42, 13.34], [1.93, 3.97, 13.34], [5.39, 5.39, 14.32], [2.7, 2.7, 14.32], [1.42, 1.93, 15.3], [3.97, 3.46, 15.3], [3.97, 0.76, 16.31], [1.42, 4.63, 16.31], [5.39, 2.7, 17.29], [2.7, 5.39, 17.29], [1.93, 1.27, 18.27], [3.46, 4.12, 18.27], [0.76, 4.12, 19.28], [4.63, 1.27, 19.28], [2.7, 2.7, 20.26], [5.39, 5.39, 20.26], [4.12, 4.63, 21.24], [1.27, 0.76, 21.24], [1.26, 3.46, 22.27], [4.14, 1.94, 22.26], [2.7, 0.0, 23.24], [0.0, 2.7, 23.26], [4.6, 3.97, 24.22], [0.8, 1.43, 24.22], [3.56, 1.42, 25.2], [1.85, 3.98, 25.21], [0.0, 0.0, 26.2], [2.7, 2.7, 26.12], [1.54, 1.85, 27.12], [3.88, 3.53, 27.12], [4.05, 3.84, 46.32], [1.36, 1.55, 46.32], [0.01, 2.69, 45.14], [2.7, 2.69, 45.15], [4.05, 1.54, 43.98], [1.36, 3.85, 43.98], [1.36, 1.15, 41.32], [4.05, 4.23, 41.31], [2.71, 5.39, 40.15], [0.01, 5.39, 40.15], [1.36, 4.23, 38.99], [4.05, 1.16, 38.99], [4.06, 3.85, 36.39], [1.36, 1.54, 36.38], [0.01, 2.69, 35.22], [2.71, 2.7, 35.22], [4.05, 1.53, 34.06], [1.36, 3.85, 34.06], [1.36, 1.16, 31.42], [4.03, 4.23, 31.42], [2.7, 5.39, 30.24], [0.0, 5.39, 30.29], [1.33, 4.22, 29.11], [4.07, 1.16, 29.11]], "relaxed_positions_A": [[0.83, 4.21, 7.44], [4.55, 1.18, 7.44], [2.69, 2.7, 8.41], [5.39, 0.0, 8.43], [4.1, 4.54, 9.35], [1.29, 0.85, 9.35], [1.27, 3.49, 10.37], [4.12, 1.9, 10.37], [2.69, 0.0, 11.33], [5.39, 2.7, 11.33], [4.63, 3.95, 12.31], [0.76, 1.44, 12.31], [3.46, 1.42, 13.34], [1.93, 3.97, 13.34], [5.39, 5.39, 14.32], [2.7, 2.7, 14.32], [1.42, 1.93, 15.3], [3.97, 3.46, 15.3], [3.97, 0.76, 16.31], [1.42, 4.63, 16.31], [5.39, 2.7, 17.29], [2.7, 5.39, 17.29], [1.93, 1.27, 18.27], [3.46, 4.12, 18.27], [0.76, 4.12, 19.28], [4.63, 1.27, 19.28], [2.7, 2.7, 20.26], [5.39, 5.39, 20.26], [4.12, 4.63, 21.24], [1.27, 0.76, 21.24], [1.25, 3.46, 22.26], [4.14, 1.93, 22.26], [2.7, 0.0, 23.23], [0.0, 2.7, 23.26], [4.59, 3.96, 24.22], [0.81, 1.43, 24.22], [3.56, 1.42, 25.19], [1.84, 3.98, 25.19], [0.0, 0.0, 26.18], [2.7, 2.7, 26.11], [1.54, 1.85, 27.11], [3.86, 3.54, 27.11], [4.05, 3.84, 46.3], [1.35, 1.55, 46.3], [0.0, 2.69, 45.12], [2.7, 2.69, 45.12], [4.05, 1.54, 43.96], [1.35, 3.84, 43.96], [1.36, 1.15, 41.29], [4.05, 4.23, 41.29], [2.7, 5.39, 40.13], [0.01, 5.39, 40.13], [1.35, 4.23, 38.97], [4.05, 1.16, 38.97], [4.05, 3.85, 36.36], [1.36, 1.53, 36.36], [0.01, 2.69, 35.2], [2.7, 2.69, 35.2], [4.05, 1.53, 34.04], [1.35, 3.85, 34.04], [1.37, 1.16, 31.42], [4.03, 4.23, 31.42], [2.7, 5.39, 30.23], [0.0, 5.39, 30.29], [1.33, 4.21, 29.11], [4.07, 1.17, 29.11]], "largest_force_eV_per_A": 0.03}, "run_times": ["structure search with the learned potential PET-MAD and D3 (66 atoms): 284 s on 16 vCPUs (AMD EPYC).", "r²SCAN+rVV10 potentials and edges of a bulk crystal in our DFT code, 2 runs (6 to 12 atoms): 4 to 10 s each on 16 vCPUs (AMD EPYC, Intel Xeon).", "HSE06 band edges of a bulk crystal in our DFT code, 2 runs (6 to 12 atoms): 7 to 11 s each on 16 vCPUs (AMD EPYC).", "r²SCAN+rVV10 relaxation of a slab in our DFT code, 3 runs (24 to 66 atoms): 17 to 189 s each on 16 vCPUs (AMD EPYC, Intel Xeon).", "r²SCAN+rVV10 single point of a slab in our DFT code, 3 runs (24 to 66 atoms): 13 to 55 s each on 16 vCPUs (AMD EPYC, Intel Xeon)."]}